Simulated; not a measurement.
{"material": "amorphous Al₅₇Si₄₃ oxynitride with 26% N", "family": "silicate, aluminate and oxynitride glasses", "design": {"Al": 57, "Mg": 0, "Sr": 0, "La": 0, "Y": 0, "Sc": 0, "Ta": 0, "Ti": 0, "nitrogen": 26}, "nominal_atomic_percent": {"Al": 22.64, "Si": 17.08, "O": 44.61, "N": 15.67}, "method": "One small cell of this glass, which a learned potential quenched from the melt. r²SCAN in the DFT code relaxed the atoms without spin, in a cell whose volume the potential had set, and HSE06 was run on the result. A gap lies between a cell's highest filled and lowest empty levels at Γ, so tail and defect states count. The formation energy is from the elements' crystals and O₂ and N₂ molecules, with no correction. The quench is many orders of magnitude faster than any real melt's, and the glass has no hydrogen or pores, so a deposited film may be denser or lighter. This composition may crystallise, unmix or lose nitrogen when it is really melted.", "check_against_measurements": "None of these values has been checked against measurements.", "atoms_in_the_cell": {"Al": 19, "N": 13, "O": 37, "Si": 14}, "shows_crystalline_order": false, "formation_energy_ev_per_atom": -2.483, "r2scan_gap_ev": 3.83, "hse06_gap_ev": 4.755, "relaxation": {"converged": true, "steps": 6, "energy_change_ev": -0.09, "largest_force_left_ev_per_angstrom": 0.031}, "structure_from_the_learned_potential": {"cubic_cell_side_angstrom": 10.0, "positions_angstrom": {"Al": [[3.703, 0.426, 1.958], [1.011, 0.505, 0.294], [9.791, 2.919, 7.027], [4.228, 3.692, 5.806], [6.157, 9.127, 9.046], [0.32, 9.871, 4.618], [7.317, 6.478, 6.717], [8.694, 6.682, 3.887], [0.318, 7.101, 6.732], [7.946, 1.596, 1.172], [9.346, 2.299, 4.045], [4.341, 4.899, 8.669], [8.141, 4.358, 1.712], [4.136, 3.494, 2.845], [3.731, 7.383, 3.239], [1.182, 4.618, 4.801], [6.068, 7.978, 2.133], [7.163, 3.618, 8.706], [8.464, 8.728, 1.341]], "N": [[6.868, 8.067, 0.475], [2.313, 6.87, 2.23], [2.224, 4.09, 3.079], [8.093, 2.501, 7.613], [7.687, 8.344, 3.168], [3.101, 3.905, 9.647], [1.708, 9.775, 8.627], [3.647, 1.759, 3.223], [4.017, 5.164, 6.898], [9.97, 7.701, 1.027], [7.599, 5.344, 3.159], [0.923, 1.42, 3.901], [0.682, 5.01, 0.707]], "O": [[8.666, 2.807, 2.526], [5.072, 2.213, 6.137], [4.422, 9.005, 9.053], [0.677, 3.835, 8.22], [1.063, 2.237, 0.32], [0.553, 1.377, 6.644], [0.53, 8.534, 3.51], [6.901, 7.647, 8.042], [6.416, 0.216, 7.374], [8.593, 0.623, 4.538], [7.082, 0.738, 9.601], [5.384, 5.964, 9.603], [0.271, 5.673, 3.494], [2.026, 9.594, 1.524], [5.03, 4.275, 4.199], [5.395, 3.32, 8.867], [4.106, 1.313, 0.464], [4.495, 8.859, 2.454], [0.526, 8.878, 6.21], [5.265, 6.536, 2.892], [3.898, 9.894, 6.676], [1.517, 5.958, 5.984], [8.984, 9.889, 8.075], [6.314, 6.215, 5.355], [8.838, 6.769, 5.758], [7.306, 5.276, 8.044], [9.961, 6.745, 8.414], [7.7, 3.241, 0.374], [6.952, 0.702, 2.383], [3.559, 7.155, 4.929], [9.763, 3.586, 5.303], [9.282, 0.327, 0.98], [8.212, 5.832, 0.279], [2.778, 7.629, 7.422], [6.019, 0.012, 4.852], [2.52, 3.273, 5.33], [5.097, 3.58, 1.446]], "Si": [[5.282, 0.633, 6.192], [6.128, 5.528, 3.921], [3.135, 6.473, 6.312], [1.436, 5.385, 2.256], [7.264, 9.929, 3.786], [9.824, 6.364, 9.981], [7.745, 0.965, 8.09], [1.231, 8.182, 2.067], [0.506, 0.011, 7.469], [4.382, 2.872, 0.153], [6.87, 6.572, 9.401], [3.22, 9.128, 8.007], [1.408, 3.694, 9.675], [2.241, 2.384, 3.863]]}}, "structure_relaxed_by_dft": {"cubic_cell_side_angstrom": 10.0, "positions_angstrom": {"Al": [[3.699, 0.431, 1.962], [1.011, 0.511, 0.303], [9.785, 2.921, 7.031], [4.238, 3.685, 5.825], [6.148, 9.141, 9.06], [0.317, 9.861, 4.624], [7.314, 6.465, 6.705], [8.696, 6.692, 3.87], [0.337, 7.091, 6.731], [7.964, 1.615, 1.197], [9.378, 2.291, 4.048], [4.339, 4.901, 8.665], [8.233, 4.354, 1.69], [4.138, 3.482, 2.854], [3.725, 7.373, 3.234], [1.207, 4.605, 4.801], [6.059, 7.963, 2.131], [7.156, 3.614, 8.703], [8.453, 8.736, 1.325]], "N": [[6.857, 8.074, 0.477], [2.303, 6.873, 2.22], [2.228, 4.097, 3.101], [8.094, 2.493, 7.618], [7.671, 8.356, 3.153], [3.068, 3.907, 9.615], [1.709, 9.774, 8.634], [3.669, 1.749, 3.243], [4.043, 5.172, 6.887], [9.951, 7.696, 1.032], [7.608, 5.362, 3.099], [0.94, 1.392, 3.904], [0.633, 4.99, 0.736]], "O": [[8.706, 2.806, 2.528], [5.095, 2.21, 6.136], [4.422, 8.983, 9.061], [0.639, 3.863, 8.22], [1.041, 2.234, 0.287], [0.549, 1.381, 6.664], [0.503, 8.517, 3.515], [6.904, 7.643, 8.032], [6.411, 0.21, 7.387], [8.591, 0.628, 4.528], [7.083, 0.737, 9.609], [5.372, 5.98, 9.605], [0.265, 5.666, 3.51], [2.004, 9.603, 1.558], [5.05, 4.269, 4.2], [5.384, 3.318, 8.881], [4.06, 1.327, 0.474], [4.495, 8.858, 2.456], [0.541, 8.879, 6.225], [5.252, 6.52, 2.876], [3.901, 9.897, 6.68], [1.535, 5.959, 5.978], [8.989, 9.889, 8.086], [6.345, 6.244, 5.308], [8.852, 6.771, 5.757], [7.266, 5.26, 8.016], [0.009, 6.75, 8.415], [7.724, 3.25, 0.372], [6.94, 0.75, 2.401], [3.563, 7.176, 4.928], [9.776, 3.581, 5.306], [9.278, 0.324, 0.992], [8.206, 5.852, 0.215], [2.797, 7.619, 7.436], [6.013, 0.008, 4.852], [2.537, 3.254, 5.346], [5.054, 3.592, 1.437]], "Si": [[5.286, 0.628, 6.196], [6.14, 5.521, 3.89], [3.154, 6.477, 6.311], [1.425, 5.384, 2.276], [7.256, 9.941, 3.779], [9.813, 6.361, 9.977], [7.745, 0.962, 8.102], [1.219, 8.177, 2.067], [0.507, 0.012, 7.476], [4.344, 2.883, 0.15], [6.849, 6.587, 9.387], [3.22, 9.13, 8.015], [1.382, 3.687, 9.658], [2.269, 2.338, 3.909]]}}, "run_times": ["a learned potential's quench at 7 K/ps in LAMMPS, 4 melts to a run, 4 runs (398 to 403 atoms): 3,662 to 4,391 s each on 4 vCPUs (AMD EPYC, Intel Xeon).", "a learned potential's quench of 6 small cells in LAMMPS (78 atoms): 215 s on 4 vCPUs (AMD EPYC).", "r²SCAN relaxation, 6 runs (78 to 83 atoms): 27 to 46 s each on 16 vCPUs (AMD EPYC, Intel Xeon).", "r²SCAN single point, 6 runs (78 to 83 atoms): 6 to 13 s each on 16 vCPUs (AMD EPYC, Intel Xeon).", "HSE06 single point, 6 runs (78 to 83 atoms): 16 to 32 s each on 16 vCPUs (AMD EPYC, Intel Xeon)."]}